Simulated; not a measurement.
{"material": "amorphous As₃₈Ge₂₂Se₂₈.₄Te₁₁.₆", "family": "chalcogenide glasses", "design": {"Ge": 22, "As": 38, "Sb": 0, "Si": 0, "Ga": 0, "chalcogens": {"Se": 71, "Te": 29}}, "nominal_atomic_percent": {"As": 38, "Ge": 22, "Se": 28.4, "Te": 11.6}, "method": "One small cell of this glass, which a learned potential quenched from the melt. r²SCAN-D3 in the DFT code relaxed the atoms without spin, in a cell whose volume the potential had set, and HSE06 was run on the result. A gap lies between a cell's highest filled and lowest empty levels at Γ. The gap without tail states leaves about four orbitals per hundred atoms out of each band. The formation energy is from the elements' crystals, with no correction. The quench is many orders of magnitude faster than any real melt's, and the glass has no hydrogen or pores, so a deposited film may be denser or lighter. This composition may crystallise or unmix when it is really melted. In tests r²SCAN-D3 lowered the potential's resting cells by 20 to 75 meV/atom, so the potential's structures are approximate.", "check_against_measurements": "None of these values has been checked against measurements.", "atoms_in_the_cell": {"As": 30, "Ge": 17, "Se": 22, "Te": 10}, "shows_crystalline_order": false, "formation_energy_ev_per_atom": -0.001, "r2scan_gap_ev": 0.742, "r2scan_gap_without_tail_states_ev": 1.223, "hse06_gap_ev": 1.079, "hse06_gap_without_tail_states_ev": 1.6, "relaxation": {"converged": true, "steps": 15, "energy_change_ev": -2.315, "largest_force_left_ev_per_angstrom": 0.031}, "structure_from_the_learned_potential": {"cubic_cell_side_angstrom": 13.261, "positions_angstrom": {"As": [[7.083, 12.404, 5.368], [1.862, 11.846, 3.164], [9.202, 8.3, 6.415], [2.053, 5.222, 3.613], [7.566, 7.107, 1.997], [1.211, 2.941, 0.37], [8.786, 7.352, 13.139], [12.352, 9.702, 4.176], [5.405, 6.372, 0.998], [4.409, 2.839, 12.22], [13.239, 11.926, 4.83], [1.648, 7.051, 7.787], [5.781, 4.267, 9.271], [10.763, 4.316, 1.801], [3.912, 6.251, 7.004], [2.27, 5.669, 11.02], [6.483, 4.189, 11.709], [13.127, 11.06, 8.79], [5.581, 6.679, 8.816], [4.446, 11.655, 0.887], [4.226, 8.494, 5.964], [11.635, 8.814, 6.422], [9.64, 5.9, 5.833], [7.679, 4.765, 2.795], [9.808, 2.768, 10.564], [1.752, 8.579, 5.803], [2.994, 4.627, 13.194], [8.44, 12.899, 7.439], [9.835, 5.103, 12.858], [0.641, 1.3, 10.662]], "Ge": [[12.913, 4.768, 0.733], [4.009, 7.414, 10.559], [0.792, 11.589, 12.768], [5.754, 11.274, 11.656], [7.793, 12.274, 1.439], [10.199, 10.022, 3.009], [11.598, 0.583, 12.289], [1.213, 10.879, 6.695], [12.449, 0.173, 9.012], [4.384, 9.974, 7.951], [13.106, 4.899, 4.654], [5.367, 0.33, 6.694], [9.761, 1.67, 6.837], [1.636, 2.858, 2.813], [7.317, 1.292, 4.18], [3.533, 3.77, 10.119], [3.764, 9.339, 0.579]], "Se": [[10.198, 0.361, 10.068], [3.331, 12.045, 7.244], [2.161, 12.751, 11.204], [9.926, 12.309, 2.511], [12.781, 2.608, 3.936], [11.84, 11.433, 11.991], [7.755, 2.148, 11.642], [2.827, 9.305, 9.664], [12.024, 5.665, 11.981], [9.469, 2.236, 4.537], [12.143, 1.367, 6.997], [5.447, 8.6, 12.214], [11.031, 10.792, 7.657], [0.534, 12.915, 1.484], [6.626, 0.726, 8.675], [5.347, 4.352, 2.346], [6.982, 1.235, 1.809], [0.969, 6.457, 1.831], [8.068, 11.563, 12.452], [8.372, 9.334, 4.4], [4.132, 7.877, 2.41], [6.108, 10.905, 2.445]], "Te": [[11.065, 6.353, 3.56], [5.332, 2.656, 5.374], [3.146, 0.882, 3.734], [2.23, 2.191, 8.632], [6.683, 10.235, 9.042], [7.135, 5.614, 5.235], [13.12, 5.154, 7.229], [9.091, 3.782, 8.246], [1.32, 9.075, 13.055], [10.802, 8.706, 0.788]]}}, "structure_relaxed_by_dft": {"cubic_cell_side_angstrom": 13.261, "positions_angstrom": {"As": [[6.218, 12.736, 5.77], [1.757, 11.797, 3.278], [9.423, 7.918, 6.316], [2.201, 5.03, 3.622], [7.554, 7.285, 1.485], [1.429, 2.742, 0.264], [9.096, 7.47, 12.853], [12.36, 9.534, 4.236], [5.417, 6.397, 0.564], [4.647, 2.684, 11.958], [13.086, 11.818, 4.899], [1.591, 6.942, 7.889], [6.034, 4.259, 9.054], [10.934, 4.131, 1.651], [3.866, 6.213, 6.951], [2.42, 5.491, 10.885], [6.494, 4.306, 11.543], [12.875, 11.065, 8.902], [5.676, 6.651, 8.625], [4.338, 11.668, 1.002], [4.093, 8.41, 5.826], [11.671, 8.832, 6.521], [9.922, 5.585, 5.611], [7.89, 4.985, 2.353], [10.033, 3.063, 10.835], [1.634, 8.446, 5.928], [3.248, 4.397, 13.034], [7.655, 12.673, 7.786], [10.169, 5.214, 12.719], [0.301, 1.321, 10.94]], "Ge": [[13.147, 4.606, 0.657], [4.096, 7.365, 10.384], [0.601, 11.489, 12.794], [5.558, 11.708, 11.931], [7.627, 12.36, 1.805], [10.19, 9.959, 3.165], [11.437, 0.623, 12.35], [1.067, 10.784, 6.813], [12.352, 0.271, 9.082], [4.333, 9.894, 7.763], [0.01, 4.557, 4.649], [4.922, 1.226, 7.104], [9.64, 1.736, 7.288], [1.757, 2.691, 2.747], [7.174, 1.482, 4.611], [3.766, 3.643, 9.834], [3.789, 9.371, 0.422]], "Se": [[10.128, 0.503, 10.128], [3.219, 11.82, 6.898], [1.88, 12.818, 11.261], [9.751, 12.258, 2.847], [12.803, 2.395, 3.695], [11.614, 11.435, 12.125], [7.995, 2.489, 11.981], [2.844, 9.25, 9.541], [12.412, 5.78, 11.971], [9.414, 2.189, 4.861], [12.068, 1.35, 7.012], [5.438, 8.684, 11.983], [10.86, 10.824, 7.587], [0.213, 12.582, 1.638], [6.299, 0.974, 9.047], [5.577, 4.402, 1.975], [7.004, 1.369, 2.202], [1.171, 6.271, 1.84], [7.804, 11.949, 12.732], [8.422, 9.135, 4.522], [4.179, 7.782, 2.142], [5.934, 10.939, 2.635]], "Te": [[11.423, 6.172, 3.4], [5.377, 3.216, 5.512], [3.113, 0.775, 3.913], [2.578, 2.128, 8.076], [6.777, 10.238, 8.544], [7.44, 5.609, 4.827], [13.106, 5.035, 7.19], [9.504, 4.282, 8.595], [1.335, 9.009, 12.94], [10.973, 8.641, 0.968]]}}, "run_times": ["a learned potential's quench at 0.5 K/ps in LAMMPS, 4 melts to a run, 4 runs (399 to 400 atoms): 7,471 to 8,885 s each on 4 vCPUs (AMD EPYC).", "a learned potential's quench of 6 small cells in LAMMPS (78 atoms): 320 s on 4 vCPUs (AMD EPYC).", "r²SCAN-D3 relaxation, 6 runs (78 to 80 atoms): 127 to 554 s each on 16 vCPUs (AMD EPYC, Intel Xeon).", "r²SCAN-D3 single point, 6 runs (78 to 80 atoms): 9 to 18 s each on 16 vCPUs (AMD EPYC).", "HSE06 single point, 6 runs (78 to 80 atoms): 30 to 54 s each on 16 vCPUs (AMD EPYC, Intel Xeon)."]}